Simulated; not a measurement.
{"property": "segregation of a dopant, solute or vacancy to a planar fault", "host": "AlSb", "host_structure": "zinc-blende", "fault": "intrinsic stacking fault on (1 1 1)", "guest": "Mn on a site of Al, at a charge of −1", "series": ["Guests on sites of Al at the intrinsic stacking fault on (1 1 1) in zinc-blende AlSb"], "definition": "A segregation energy is that of the cell with the guest at a site, less that with it at the reference, 13.8 Å from the fault's middle. A negative one means that the fault binds the guest. The cell has a uniform background of opposite charge, and no free carriers. The record is for this charge alone, which needn't be the stable one. The fault is polar: in r²SCAN an electron's potential energy steps by +0.006 eV across it, as the height rises towards the cation face. So a negative guest lies 0.006 eV higher anywhere above the fault, until free carriers screen the step. Its energies are shifted to count from the crystal on the other side, with the repeated cell's own field taken out. Every method takes r²SCAN's step, so they agree more than they otherwise would.", "method": "r²SCAN, with plane waves and PAW, in a fixed periodic cell of 192 sites, in which the faults lie 29 Å apart and the guest 15.1 Å from its images. The learned potential PET-MAD, which knows no charge, relaxed 20 starts, with the guest or its neighbours pushed off each site. r²SCAN relaxed every atom, from each ideal site, shaken and without symmetry. The plane waves faded out smoothly about a cutoff of 480 eV, with Gaussian smearing of 0.01 eV, and energies are taken to zero width. The k-mesh was 2×2×1, shifted off Γ. The DFT code's search for lower electronic states ran on each final structure, and included magnetic ones. HSE06 and PBEsol repeated the main sites as single points on r²SCAN's structures, at 360 and 360 eV. The structures were scaled by 0.997 for PBEsol, which brings the pure host to that functional's own volume. There is no spin–orbit coupling, and no vibration or temperature. Neighbours are listed out to 3.26 Å, or to 1.22 times the nearest one's distance if that is more.", "known_errors": "No segregation energy has been checked against a measurement. Wider or longer cells moved ten guests' energies by 0.003 eV (3%) on average, and at most by 0.019. A search with about three times the starts, and harder shakes, changed one of 32 cases drawn at random by over 0.01 eV: an interstitial H, by 0.08. None of those guests had a lone pair.", "segregation_energy_on_the_site_nearest_the_fault's_middle_eV": {"r2SCAN": -0.011, "HSE06": -0.017, "PBEsol": -0.001}, "agreement": "A method is within 0.01 of zero, so the sign is unsure. They span 0.016, or 166% of their mean size.", "lowest_site_near_the_fault": {"height_ang": -3.14, "segregation_energy_eV": {"r2SCAN": -0.014, "HSE06": -0.018, "PBEsol": -0.012}}, "sites": [{"height_ang": 0.45, "segregation_energy_eV": {"r2SCAN": -0.011, "HSE06": -0.017, "PBEsol": -0.001}, "r2SCAN": {"without_the_guest": {"stacking": "hexagonal", "neighbours_ang": "3 Sb at 2.678, 1 Sb at 2.685", "bader_charge_e": 1.83}, "neighbours_ang": "4 Sb at 2.710", "move_off_the_site_ang": 0.01, "bader_charge_e": 0.8, "moment_muB": 4.48, "gap_on_a_mesh_that_misses_the_band_edges_eV": 1.41}}, {"height_ang": -3.14, "segregation_energy_eV": {"r2SCAN": -0.014, "HSE06": -0.018, "PBEsol": -0.012}, "r2SCAN": {"without_the_guest": {"stacking": "hexagonal", "neighbours_ang": "3 Sb at 2.677, 1 Sb at 2.686", "bader_charge_e": 1.83}, "neighbours_ang": "3 Sb at 2.704, 1 Sb at 2.709", "move_off_the_site_ang": 0.01, "bader_charge_e": 0.8, "moment_muB": 4.47, "gap_on_a_mesh_that_misses_the_band_edges_eV": 1.41}}, {"height_ang": 4.03, "segregation_energy_eV": {"r2SCAN": 0.007}, "r2SCAN": {"without_the_guest": {"stacking": "cubic", "neighbours_ang": "4 Sb at 2.675", "bader_charge_e": 1.84}, "neighbours_ang": "4 Sb at 2.705", "move_off_the_site_ang": 0.01, "bader_charge_e": 0.8, "moment_muB": 4.47, "gap_on_a_mesh_that_misses_the_band_edges_eV": 1.41}}, {"height_ang": 11.16, "segregation_energy_eV": {"r2SCAN": 0.006}, "r2SCAN": {"without_the_guest": {"stacking": "cubic", "neighbours_ang": "4 Sb at 2.675", "bader_charge_e": 1.84}, "neighbours_ang": "4 Sb at 2.702", "move_off_the_site_ang": 0.0, "bader_charge_e": 0.8, "moment_muB": 4.47, "gap_on_a_mesh_that_misses_the_band_edges_eV": 1.41}}, {"height_ang": -13.84, "role": "the reference", "stands_at_eV": 0.0, "r2SCAN": {"without_the_guest": {"stacking": "cubic", "neighbours_ang": "4 Sb at 2.675", "bader_charge_e": 1.84}, "neighbours_ang": "4 Sb at 2.702", "move_off_the_site_ang": 0.0, "bader_charge_e": 0.8, "moment_muB": 4.47, "gap_on_a_mesh_that_misses_the_band_edges_eV": 1.4}}], "clean_fault_r2SCAN": {"energy_mJ_per_m2": 29.1, "expansion_along_the_normal_ang": 0.032, "volume_for_each_site_ang3": 29.51}, "perfect_crystal_r2SCAN": {"space_group": "F-43m (216)", "unstrained_cell_to_which_the_indices_refer": {"a_ang": 6.178, "b_ang": 6.178, "c_ang": 6.178, "alpha": 90.0, "beta": 90.0, "gamma": 90.0}, "bulk_modulus_at_fixed_shape_and_sites_GPa": 56, "unstrained_gap_eV": 1.5}, "structures_r2SCAN": {"about": "The atoms are those nearest the guest, in Å from it, with z along the fault's normal.", "cell_ang": [[13.105, -7.566, 0.0], [0.0, 15.133, 0.0], [0.0, 0.0, 28.567]], "at_a_height_of_0.45_ang": ["Mn 0.000 0.000 0.000", "Sb -2.208 -1.275 -0.917", "Sb 0.000 2.550 -0.917", "Sb 2.208 -1.275 -0.917", "Sb 0.001 0.001 2.711", "Al 4.366 -0.028 -0.027", "Al -2.207 -3.767 -0.027", "Al 2.207 -3.767 -0.027", "Al -4.366 -0.028 -0.027", "Al 2.159 3.795 -0.027", "Al -2.159 3.795 -0.027", "Al -2.163 -1.249 3.586", "Al 0.001 2.500 3.586", "Al 2.165 -1.249 3.586", "Al -2.198 -1.269 -3.572", "Al 0.000 2.539 -3.572", "Al 2.199 -1.269 -3.572", "Sb 0.000 0.000 -4.463"], "at_the_reference": ["Mn 0.000 0.000 0.000", "Sb 2.205 1.273 -0.901", "Sb 0.000 -2.546 -0.901", "Sb -2.205 1.273 -0.901", "Sb 0.000 0.000 2.704", "Al -2.164 -1.249 3.577", "Al 2.163 -1.249 3.577", "Al 0.000 2.499 3.577", "Al 2.204 1.273 -3.546", "Al 4.365 0.026 -0.020", "Al 0.000 -2.545 -3.546", "Al 2.160 -3.793 -0.021", "Al 2.205 3.768 -0.021", "Al -2.161 -3.793 -0.021", "Al -4.366 0.026 -0.021", "Al -2.205 1.273 -3.546", "Al -2.206 3.768 -0.021"]}, "run_times": ["r²SCAN relaxation of the perfect crystal, in the DFT code (2 atoms): 8 s on 8 vCPUs (AMD EPYC).", "r²SCAN relaxation of a fault, with single points of it and of the perfect crystal, in the DFT code, 2 runs (16 to 28 atoms): 30 to 77 s each on 16 vCPUs (AMD EPYC).", "a search of a guest's sites and forms on the learned potential PET-MAD (192 atoms): 105 s on 16 vCPUs (AMD EPYC).", "r²SCAN runs of the wide cell without a guest, in the DFT code, 2 runs (192 atoms): 35 to 117 s each on 16 vCPUs (AMD EPYC).", "r²SCAN relaxation and single point of a guest at one site, in the DFT code, 5 runs (192 atoms): 726 to 2,725 s each on 16 vCPUs (AMD EPYC, Intel Xeon).", "HSE06 single points on r²SCAN's structures, in the DFT code (192 atoms): 125 s on one H100.", "PBEsol search for the perfect crystal's volume, in the DFT code (2 atoms): 4 s on 8 vCPUs (AMD EPYC).", "PBEsol single points on r²SCAN's structures, in the DFT code, 3 runs (192 atoms): 140 to 306 s each on 16 vCPUs (AMD EPYC, Intel Xeon)."]}